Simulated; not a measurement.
{"material": "I-42d MgGeP₂(100) on F-43m ZnS(110)", "family": "junctions of semiconductors and insulators", "design": {"substrate": "ZnS", "film": "MgGeP2", "fit": 1}, "method": "One abrupt interface between two stoichiometric slabs in vacuum, at 0 K, with the film strained to the substrate. Indices are on the axes of each space group's standard setting. Each crystal was relaxed beforehand in r²SCAN+rVV10 in VASP. The learned potential PET-MAD ranked its faces and endings, and with D3 chose the arrangement, and but for magnetic metals and some other magnets set the film's thinning and inner displacements and each slab's far face, which DFT holds as they are. r²SCAN+rVV10 in our DFT code (PAW, 480 eV, dipole correction) relaxed up to 6 Å on each side of the interface, and the same atoms of each slab alone, for up to three pairs of endings. The values are those of the pair with the highest work of separation less the cost of its two cuts, which is the potential's less what the bare slabs gain in DFT. Band edges are those of the unstrained bulk crystals in HSE06, plus any spin–orbit shift from r²SCAN in VASP, lined up by the atoms' potentials in each slab's middle, and followed to the interface along any field there.", "check_against_measurements": {"summary": "The valence offsets were compared with published measurements on 103 pairs, whatever face was measured, and the conduction offsets on 40, many of them derived from measured gaps. They were 0.91 and 0.93 eV off (root mean square). Half of the valence offsets were within 0.38 eV, but 19 missed by over 1 eV, and the worst by 3.9 eV. Sorted afterwards, those with a face that is said to be made neutral by a partly filled plane, or with a warning of a field, did no better than predicting no change, and those with a gap of over 6 eV were about 1.2 eV off. The work and the dipole are unchecked. About a fifth of the library was added after this comparison: most of its magnets, ordered alloys and semimetals, every crystal of over 24 atoms, and those with Pr, Nd or a noble gas.", "properties": {"valence offset": {"bar": "missed, with a mean error in a change of 0.92 eV, against a bar of 0.35 and 1.76 for predicting no change", "least_change_taken_as_resolved": "0.95 eV"}, "conduction offset": {"bar": "missed, with a mean error in a change of 0.70 eV, against a bar of 0.35 and 1.42 for predicting no change", "least_change_taken_as_resolved": "0.95 eV"}}}, "warnings": ["Nothing tests how far the two crystals would react in time, or whether this interface could be grown. Other faces, endings or oxygen contents can give very different values."], "caution": "Some of these results are doubtful; see the notes after them.", "substrate": {"formula": "ZnS", "space_group": "F-43m", "lattice_lengths_A": [5.37, 5.37, 5.37], "face": "(110)", "cells_in_the_ending": 1, "outer_planes_before_relaxing": "ZnS, ZnS at 1.9 Å", "on_the_relaxed_bare_face": "each element's outermost atom lies at a depth of 0.0 Å for S and 0.6 Å for Zn", "hse06_gap_eV": 3.4, "r2scan_rvv10_gap_without_spin_orbit_coupling_eV": 2.7, "spin_orbit_coupling_included": true, "bare_ionisation_energy_eV": 6.79, "bare_electron_affinity_eV": 3.39}, "film": {"formula": "MgGeP2", "space_group": "I-42d", "lattice_lengths_A": [5.746, 5.746, 10.588], "face": "(100)", "cells_in_the_ending": 1, "outer_planes_before_relaxing": "P₂, Mg₂Ge₂ at 1.4 Å, P₃ at 2.8 Å (the cut goes through a plane of P₄, and leaves it partly filled, with P₂)", "on_the_relaxed_bare_face": "each element's outermost atom lies at a depth of 0.0 Å for P, 1.4 Å for Ge and 1.6 Å for Mg", "note": "The lattice lengths are the unstrained crystal's, and the bare levels the strained film's.", "hse06_gap_eV": 2.09, "r2scan_rvv10_gap_without_spin_orbit_coupling_eV": 1.67, "spin_orbit_coupling_included": true, "bare_ionisation_energy_eV": 5.72, "bare_electron_affinity_eV": 3.63}, "fit": "2 cells of MgGeP₂(100) on 6 of ZnS(110), with [001] along [001], in 122.4 Å² and 232 atoms; the film is strained by +1.5% and −0.9% in the plane and −0.4% along its normal", "values": {"valence_offset_eV": 0.91, "conduction_offset_eV": -0.41, "work_of_separation_J_per_m2": 0.63, "shortest_distance_across_A": 2.12, "interface_dipole_eV": -0.16, "alignment": "straddling (type I), with the lower conduction edge in MgGeP₂ and the higher valence edge in MgGeP₂"}, "standard_errors": {}, "definitions": {"valence_offset_eV": "The film's valence edge less the substrate's.", "conduction_offset_eV": "The film's conduction edge less the substrate's.", "work_of_separation_J_per_m2": "The energy to part the interface into two relaxed slabs, with the film still strained.", "shortest_distance_across_A": "The shortest distance between an atom of the substrate and one of the film.", "interface_dipole_eV": "How far joining raises the film's levels against the substrate's, from where a common vacuum level puts them."}, "search": ["the learned potential PET-MAD, with D3's dispersion, relaxed 32 placings of 2 pairs of endings, and has a work of separation of 0.63 J/m² for this one", "ZnS ends, before relaxing and in one cell of its face, in ZnS, ZnS at 1.9 Å", "MgGeP₂ ends, before relaxing and in one cell of its face, in P₂, Mg₂Ge₂ at 1.4 Å, P₃ at 2.8 Å (the cut goes through a plane of P₄, and leaves it partly filled, with P₂)"], "other_endings": ["in the same DFT with MgGeP₂ ending in P₂, Mg₂Ge₂ at 1.6 Å, P₃ at 3.0 Å (the cut goes through a plane of P₃, and leaves it partly filled, with P₂), which ranks 0.23 J/m² behind: valence offset +0.86 eV, conduction offset −0.46 eV, dipole −0.01 eV and work of separation 0.51 J/m², with a bare ionisation energy of 5.93 eV for MgGeP₂ and P–S nearest across (its joined cell's furthest atom, of P, moved 2.06 Å; less sure, for states deep in a bare slab's gap, a rearranged joined cell and a rearranged bare slab)"], "bonding": "shortest distance across 2.12 Å (P–S, the film's atom first); contacts within 1.17 times their covalent radii and 0.7 Å of both atoms' shortest: P–S 1.6 per nm² at 2.12–2.17 Å, P–Zn 3.3 per nm² at 2.27–2.53 Å, Mg–S 2.5 per nm² at 2.43–2.79 Å, Ge–Zn 1.6 per nm² at 2.51–2.59 Å, Mg–Zn 1.6 per nm² at 2.98–3.02 Å", "structure": {"cell_A": [[0.0, 10.741, 0.0], [-11.392, 0.0, 0.0], [0.0, 0.0, 51.84]], "symbols": "Zn S Zn S Zn S Zn S Zn S Zn S Zn S Zn S Zn S Zn S Zn S Zn S Zn S Zn S Zn S Zn S Zn S Zn S Zn S Zn S Zn S Zn S Zn S Zn S Zn S Zn S Zn S Zn S Zn S Zn S Zn S Zn S Zn S Zn S Zn S Zn S Zn S Zn S Zn S Zn S Zn S Zn S Zn S Zn S Zn S Zn S Zn S Zn S Zn S Zn S Zn S Zn S Zn S Zn S Zn S Zn S Zn S Zn S Zn S Zn S P P Mg Mg Ge Ge P P P P Mg Mg Ge Ge P P P P Mg Mg Ge Ge P P P P Mg Mg Ge Ge P P P P Mg Mg Ge Ge P P P P Mg Mg Ge Ge P P P P Mg Mg Ge Ge P P P P Mg Mg Ge Ge P P P P Mg Mg Ge Ge P P P P Mg Mg Ge Ge P P P P Mg Mg Ge Ge P P P P Mg Mg Ge Ge P P P P Mg Mg Ge Ge P P P P Mg Mg Ge Ge P P", "substrate_atoms": 120, "positions_from_the_learned_potential_A": [[-5.7, 3.07, 7.3], [-3.8, 4.12, 6.74], [-7.59, 10.74, 8.68], [-5.7, 1.34, 8.78], [-5.7, 2.7, 10.69], [-7.59, 4.05, 10.64], [-3.8, 5.37, 12.56], [-5.7, 1.34, 12.56], [-5.7, 2.69, 14.46], [-3.8, 4.03, 14.46], [-7.6, 0.0, 16.36], [-5.7, 1.34, 16.36], [-5.7, 2.69, 18.25], [-7.6, 4.03, 18.25], [-7.6, 0.05, 20.14], [-5.72, 1.42, 20.23], [-5.69, 2.59, 22.33], [-7.59, 4.0, 22.08], [-7.77, 10.49, 24.27], [-5.68, 0.96, 24.11], [-5.7, 8.44, 7.3], [-3.8, 9.49, 6.74], [-7.59, 5.37, 8.68], [-5.7, 6.71, 8.78], [-5.7, 8.07, 10.69], [-7.59, 9.42, 10.64], [-3.8, 10.74, 12.56], [-5.7, 6.71, 12.56], [-5.7, 8.06, 14.46], [-3.8, 9.4, 14.46], [-7.6, 5.37, 16.36], [-5.7, 6.71, 16.36], [-5.7, 8.06, 18.25], [-7.6, 9.4, 18.25], [-7.56, 5.31, 20.16], [-5.68, 6.69, 20.19], [-5.69, 8.22, 21.93], [-7.68, 9.49, 22.08], [-7.43, 5.49, 23.86], [-6.16, 7.48, 24.07], [-1.9, 3.07, 7.3], [-0.0, 4.12, 6.74], [-3.8, 10.74, 8.68], [-1.9, 1.34, 8.78], [-1.9, 2.7, 10.69], [-3.8, 4.05, 10.64], [-0.0, 5.37, 12.56], [-1.9, 1.34, 12.56], [-1.9, 2.69, 14.46], [-0.0, 4.03, 14.46], [-3.8, 0.0, 16.36], [-1.9, 1.34, 16.36], [-1.9, 2.69, 18.25], [-3.8, 4.03, 18.25], [-3.84, 0.1, 20.09], [-1.92, 1.38, 20.18], [-1.89, 2.53, 22.23], [-3.77, 3.98, 22.31], [-3.65, 10.41, 24.09], [-1.74, 1.01, 24.1], [-1.9, 8.44, 7.3], [-0.0, 9.49, 6.74], [-3.8, 5.37, 8.68], [-1.9, 6.71, 8.78], [-1.9, 8.07, 10.69], [-3.8, 9.42, 10.64], [-0.0, 10.74, 12.56], [-1.9, 6.71, 12.56], [-1.9, 8.06, 14.46], [-0.0, 9.4, 14.46], [-3.8, 5.37, 16.36], [-1.9, 6.71, 16.36], [-1.9, 8.06, 18.25], [-3.8, 9.4, 18.25], [-3.81, 5.25, 20.27], [-1.92, 6.62, 20.06], [-1.93, 8.17, 21.74], [-3.79, 9.49, 21.95], [-3.16, 5.35, 24.19], [-1.83, 7.15, 23.71], [-9.5, 3.07, 7.3], [-7.6, 4.12, 6.74], [-11.39, 10.74, 8.68], [-9.49, 1.34, 8.78], [-9.49, 2.7, 10.69], [-11.39, 4.05, 10.64], [-7.6, 5.37, 12.56], [-9.49, 1.34, 12.56], [-9.49, 2.69, 14.46], [-7.6, 4.03, 14.46], [0.0, 0.0, 16.36], [-9.49, 1.34, 16.36], [-9.49, 2.69, 18.25], [0.0, 4.03, 18.25], [-11.37, 0.12, 20.06], [-9.47, 1.41, 20.21], [-9.49, 2.6, 22.26], [-0.01, 3.91, 21.94], [-11.26, 10.26, 23.92], [-9.63, 1.36, 24.29], [-9.5, 8.44, 7.3], [-7.6, 9.49, 6.74], [-11.39, 5.37, 8.68], [-9.49, 6.71, 8.78], [-9.49, 8.07, 10.69], [-11.39, 9.42, 10.64], [-7.6, 10.74, 12.56], [-9.49, 6.71, 12.56], [-9.49, 8.06, 14.46], [-7.6, 9.4, 14.46], [0.0, 5.37, 16.36], [-9.49, 6.71, 16.36], [-9.49, 8.06, 18.25], [0.0, 9.4, 18.25], [-11.39, 5.34, 20.12], [-9.46, 6.64, 20.1], [-9.48, 8.08, 21.87], [-11.35, 9.39, 21.82], [-0.28, 5.5, 23.52], [-9.65, 6.72, 23.81], [-10.07, 5.84, 45.1], [-8.42, 7.29, 44.91], [-0.03, 0.12, 43.29], [-9.38, 4.03, 43.49], [-0.55, 6.47, 43.6], [-9.53, 9.01, 43.66], [-10.67, 7.69, 42.1], [-7.92, 10.2, 42.33], [-7.36, 4.83, 42.32], [-10.48, 2.18, 42.12], [-9.04, 6.22, 40.82], [-0.69, 9.05, 40.66], [-9.02, 0.86, 40.82], [-0.52, 3.52, 40.79], [-7.64, 2.2, 39.53], [-10.66, 4.88, 39.35], [-10.31, 10.26, 39.35], [-7.64, 7.57, 39.18], [-0.52, 0.85, 37.92], [-9.06, 3.54, 37.92], [-0.52, 6.23, 37.92], [-9.06, 8.92, 37.92], [-10.48, 7.57, 36.66], [-7.81, 10.25, 36.49], [-7.47, 4.89, 36.49], [-10.49, 2.2, 36.32], [-9.06, 6.22, 35.06], [-0.52, 8.91, 35.06], [-9.06, 0.86, 35.06], [-0.52, 3.54, 35.06], [-7.64, 2.2, 33.8], [-10.66, 4.88, 33.63], [-10.31, 10.26, 33.63], [-7.64, 7.57, 33.46], [-0.52, 0.85, 32.2], [-9.06, 3.54, 32.2], [-0.52, 6.23, 32.2], [-9.06, 8.92, 32.2], [-10.48, 7.57, 30.94], [-7.81, 10.25, 30.76], [-7.47, 4.89, 30.77], [-10.48, 2.18, 30.6], [-9.0, 6.3, 29.37], [-0.44, 9.05, 29.19], [-9.1, 0.81, 29.32], [-0.49, 3.54, 29.34], [-7.67, 2.2, 28.16], [-10.55, 4.93, 27.95], [-10.26, 10.45, 27.62], [-7.62, 7.61, 27.75], [-5.99, 1.46, 26.46], [-9.01, 3.52, 26.47], [-6.26, 5.93, 26.86], [-8.65, 9.17, 26.3], [-10.5, 8.07, 25.27], [-6.83, 4.14, 25.56], [-4.37, 5.84, 45.1], [-2.72, 7.29, 44.91], [-5.72, 0.12, 43.29], [-3.68, 4.03, 43.49], [-6.24, 6.47, 43.6], [-3.83, 9.01, 43.66], [-4.98, 7.69, 42.1], [-2.23, 10.2, 42.33], [-1.67, 4.83, 42.32], [-4.78, 2.18, 42.12], [-3.34, 6.22, 40.82], [-6.38, 9.05, 40.66], [-3.33, 0.86, 40.82], [-6.21, 3.52, 40.79], [-1.94, 2.2, 39.53], [-4.96, 4.88, 39.35], [-4.62, 10.26, 39.35], [-1.94, 7.57, 39.18], [-6.22, 0.85, 37.92], [-3.36, 3.54, 37.92], [-6.21, 6.23, 37.92], [-3.37, 8.92, 37.92], [-4.79, 7.57, 36.66], [-2.12, 10.25, 36.49], [-1.77, 4.89, 36.49], [-4.79, 2.2, 36.32], [-3.37, 6.22, 35.06], [-6.21, 8.91, 35.06], [-3.37, 0.86, 35.06], [-6.21, 3.54, 35.06], [-1.94, 2.2, 33.8], [-4.96, 4.88, 33.63], [-4.62, 10.26, 33.63], [-1.94, 7.57, 33.46], [-6.22, 0.85, 32.2], [-3.36, 3.54, 32.2], [-6.21, 6.23, 32.2], [-3.37, 8.92, 32.2], [-4.79, 7.57, 30.94], [-2.12, 10.25, 30.76], [-1.77, 4.89, 30.77], [-4.73, 2.09, 30.64], [-3.21, 6.4, 29.4], [-6.17, 8.98, 29.28], [-3.38, 0.76, 29.26], [-6.19, 3.44, 29.49], [-1.91, 2.13, 28.06], [-4.85, 4.87, 28.3], [-4.68, 10.32, 27.71], [-1.99, 7.73, 27.6], [-0.36, 1.59, 26.1], [-3.17, 3.87, 26.79], [-0.48, 6.3, 26.56], [-3.47, 8.9, 26.11], [-4.67, 6.86, 25.44], [-1.17, 4.37, 25.38]], "relaxed_positions_A": [[-5.7, 3.07, 7.3], [-3.8, 4.12, 6.74], [-7.59, 10.74, 8.68], [-5.7, 1.34, 8.78], [-5.7, 2.7, 10.69], [-7.59, 4.05, 10.64], [-3.8, 5.37, 12.56], [-5.7, 1.34, 12.56], [-5.7, 2.69, 14.46], [-3.8, 4.03, 14.46], [-7.6, 0.0, 16.36], [-5.7, 1.34, 16.36], [-5.7, 2.69, 18.25], [-7.6, 4.03, 18.25], [-7.6, 0.05, 20.15], [-5.72, 1.43, 20.23], [-5.7, 2.59, 22.33], [-7.6, 4.0, 22.08], [-7.76, 10.49, 24.26], [-5.68, 0.96, 24.09], [-5.7, 8.44, 7.3], [-3.8, 9.49, 6.74], [-7.59, 5.37, 8.68], [-5.7, 6.71, 8.78], [-5.7, 8.07, 10.69], [-7.59, 9.42, 10.64], [-3.8, 10.74, 12.56], [-5.7, 6.71, 12.56], [-5.7, 8.06, 14.46], [-3.8, 9.4, 14.46], [-7.6, 5.37, 16.36], [-5.7, 6.71, 16.36], [-5.7, 8.06, 18.25], [-7.6, 9.4, 18.25], [-7.56, 5.31, 20.16], [-5.68, 6.69, 20.19], [-5.7, 8.21, 21.94], [-7.69, 9.49, 22.07], [-7.44, 5.49, 23.86], [-6.17, 7.49, 24.08], [-1.9, 3.07, 7.3], [-0.0, 4.12, 6.74], [-3.8, 10.74, 8.68], [-1.9, 1.34, 8.78], [-1.9, 2.7, 10.69], [-3.8, 4.05, 10.64], [0.0, 5.37, 12.56], [-1.9, 1.34, 12.56], [-1.9, 2.69, 14.46], [0.0, 4.03, 14.46], [-3.8, 0.0, 16.36], [-1.9, 1.34, 16.36], [-1.9, 2.69, 18.25], [-3.8, 4.03, 18.25], [-3.84, 0.09, 20.09], [-1.92, 1.38, 20.17], [-1.9, 2.54, 22.22], [-3.78, 3.98, 22.31], [-3.63, 10.4, 24.1], [-1.74, 1.03, 24.1], [-1.9, 8.44, 7.3], [-0.0, 9.49, 6.74], [-3.8, 5.37, 8.68], [-1.9, 6.71, 8.78], [-1.9, 8.07, 10.69], [-3.8, 9.42, 10.64], [0.0, 10.74, 12.56], [-1.9, 6.71, 12.56], [-1.9, 8.06, 14.46], [0.0, 9.4, 14.46], [-3.8, 5.37, 16.36], [-1.9, 6.71, 16.36], [-1.9, 8.06, 18.25], [-3.8, 9.4, 18.25], [-3.81, 5.25, 20.28], [-1.92, 6.63, 20.06], [-1.94, 8.16, 21.75], [-3.8, 9.48, 21.95], [-3.17, 5.35, 24.2], [-1.83, 7.14, 23.72], [-9.5, 3.07, 7.3], [-7.6, 4.12, 6.74], [-11.39, 10.74, 8.68], [-9.49, 1.34, 8.78], [-9.49, 2.7, 10.69], [-11.39, 4.05, 10.64], [-7.6, 5.37, 12.56], [-9.49, 1.34, 12.56], [-9.49, 2.69, 14.46], [-7.6, 4.03, 14.46], [0.0, 0.0, 16.36], [-9.49, 1.34, 16.36], [-9.49, 2.69, 18.25], [0.0, 4.03, 18.25], [-11.37, 0.12, 20.07], [-9.47, 1.41, 20.2], [-9.49, 2.6, 22.26], [-0.01, 3.9, 21.93], [-11.26, 10.28, 23.92], [-9.61, 1.39, 24.3], [-9.5, 8.44, 7.3], [-7.6, 9.49, 6.74], [-11.39, 5.37, 8.68], [-9.49, 6.71, 8.78], [-9.49, 8.07, 10.69], [-11.39, 9.42, 10.64], [-7.6, 10.74, 12.56], [-9.49, 6.71, 12.56], [-9.49, 8.06, 14.46], [-7.6, 9.4, 14.46], [0.0, 5.37, 16.36], [-9.49, 6.71, 16.36], [-9.49, 8.06, 18.25], [0.0, 9.4, 18.25], [-11.39, 5.34, 20.12], [-9.47, 6.64, 20.1], [-9.48, 8.07, 21.87], [-11.35, 9.39, 21.83], [-0.27, 5.49, 23.51], [-9.65, 6.72, 23.82], [-10.07, 5.84, 45.1], [-8.42, 7.28, 44.92], [-0.03, 0.11, 43.29], [-9.38, 4.03, 43.49], [-0.55, 6.46, 43.61], [-9.53, 9.0, 43.66], [-10.67, 7.68, 42.1], [-7.93, 10.2, 42.33], [-7.36, 4.82, 42.32], [-10.48, 2.17, 42.13], [-9.04, 6.21, 40.82], [-0.69, 9.04, 40.67], [-9.02, 0.86, 40.82], [-0.52, 3.52, 40.8], [-7.64, 2.19, 39.53], [-10.66, 4.88, 39.35], [-10.32, 10.25, 39.36], [-7.64, 7.57, 39.19], [-0.52, 0.85, 37.92], [-9.06, 3.54, 37.93], [-0.52, 6.23, 37.93], [-9.06, 8.91, 37.93], [-10.48, 7.56, 36.67], [-7.81, 10.25, 36.49], [-7.47, 4.88, 36.5], [-10.49, 2.2, 36.32], [-9.06, 6.22, 35.06], [-0.52, 8.91, 35.06], [-9.06, 0.86, 35.07], [-0.52, 3.54, 35.06], [-7.64, 2.19, 33.8], [-10.66, 4.88, 33.63], [-10.32, 10.25, 33.63], [-7.64, 7.57, 33.46], [-0.52, 0.85, 32.2], [-9.06, 3.54, 32.2], [-0.52, 6.23, 32.2], [-9.06, 8.91, 32.2], [-10.48, 7.56, 30.94], [-7.81, 10.25, 30.77], [-7.47, 4.88, 30.77], [-10.49, 2.18, 30.6], [-8.99, 6.3, 29.37], [-0.43, 9.05, 29.2], [-9.09, 0.81, 29.33], [-0.49, 3.54, 29.33], [-7.67, 2.19, 28.16], [-10.53, 4.92, 27.95], [-10.27, 10.44, 27.62], [-7.61, 7.61, 27.75], [-5.99, 1.51, 26.44], [-8.99, 3.51, 26.46], [-6.25, 5.93, 26.87], [-8.66, 9.16, 26.29], [-10.51, 8.06, 25.29], [-6.79, 4.14, 25.56], [-4.37, 5.84, 45.1], [-2.72, 7.28, 44.92], [-5.73, 0.11, 43.29], [-3.68, 4.03, 43.49], [-6.24, 6.46, 43.61], [-3.83, 9.0, 43.66], [-4.98, 7.68, 42.1], [-2.23, 10.2, 42.33], [-1.67, 4.82, 42.32], [-4.78, 2.17, 42.13], [-3.34, 6.21, 40.82], [-6.39, 9.04, 40.67], [-3.33, 0.86, 40.82], [-6.21, 3.52, 40.8], [-1.94, 2.19, 39.53], [-4.96, 4.88, 39.35], [-4.62, 10.25, 39.36], [-1.94, 7.57, 39.19], [-6.22, 0.85, 37.92], [-3.36, 3.54, 37.93], [-6.21, 6.23, 37.93], [-3.37, 8.91, 37.93], [-4.79, 7.56, 36.67], [-2.12, 10.25, 36.49], [-1.77, 4.88, 36.5], [-4.79, 2.2, 36.32], [-3.37, 6.22, 35.06], [-6.21, 8.91, 35.06], [-3.37, 0.86, 35.07], [-6.21, 3.54, 35.06], [-1.94, 2.19, 33.8], [-4.96, 4.88, 33.63], [-4.62, 10.25, 33.63], [-1.94, 7.57, 33.46], [-6.22, 0.85, 32.2], [-3.36, 3.54, 32.2], [-6.21, 6.23, 32.2], [-3.37, 8.91, 32.2], [-4.79, 7.56, 30.94], [-2.12, 10.25, 30.77], [-1.77, 4.88, 30.77], [-4.73, 2.09, 30.64], [-3.2, 6.41, 29.41], [-6.16, 8.98, 29.29], [-3.38, 0.76, 29.27], [-6.19, 3.44, 29.49], [-1.91, 2.13, 28.06], [-4.83, 4.87, 28.31], [-4.68, 10.35, 27.71], [-2.0, 7.74, 27.61], [-0.34, 1.57, 26.1], [-3.18, 3.86, 26.79], [-0.5, 6.3, 26.58], [-3.47, 8.91, 26.12], [-4.67, 6.86, 25.44], [-1.17, 4.37, 25.41]], "largest_force_eV_per_A": 0.018}, "notes_on_the_results": {"known_limit": "Our DFT code often warns that a k-mesh, which is shifted off Γ, lacks the crystal's symmetry. For 107 bulk crystals with that warning, the HSE06 gaps were within 0.1 eV of VASP's. Its effect on the slabs is untested. ", "warnings": ["MgGeP₂'s bare levels, and so the dipole, are those of its partly filled plane, and may be far from a real surface's. So may the line-up, where the crystals hardly bond."]}, "run_times": ["structure search with the learned potential PET-MAD and D3 (232 atoms): 757 s on 16 vCPUs (AMD EPYC).", "r²SCAN+rVV10 potentials and edges of a bulk crystal in our DFT code, 2 runs (2 to 8 atoms): 4 to 5 s each on 16 vCPUs (AMD EPYC).", "HSE06 band edges of a bulk crystal in our DFT code, 2 runs (2 to 8 atoms): 9 to 10 s each on 16 vCPUs (AMD EPYC, Intel Xeon).", "r²SCAN+rVV10 relaxation of a slab in our DFT code, 5 runs (112 to 232 atoms): 65 to 417 s each on 16 vCPUs (AMD EPYC).", "r²SCAN+rVV10 single point of a slab in our DFT code, 5 runs (112 to 232 atoms): 41 to 279 s each on 16 vCPUs (AMD EPYC)."]}